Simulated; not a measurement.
{"formula": "CsZnP3O9", "space_group": "R3", "property": "effective masses", "method": {"name": "r²SCAN without spin–orbit coupling or phonons, as the bare bands' conductivity masses, averaged over each edge's carriers at 300 K", "program": "The DFT code and BoltzTraP2 26.3.1", "known_error": "We have no test on bands as narrow as its holes', whose masses depend strongly on the functional, and whose real carriers often hop as small polarons, while in our tests the electrons' masses of 12 semiconductors were 8% off HSE06's."}, "notes": ["A carrier's mass is the harmonic mean over directions.", "The distance to the next band is the least at one k-point, among the states within 0.1 eV of the edge.", "Coordinates of k are in the reciprocal axes of the conventional cell.", "The remaining notes are on the crystal's structure and ground state.", "The gap in r²SCAN is typically 20 to 30% too narrow, by our tests."], "values": {"electron_mass_mₑ": 0.52, "electron_density_of_states_mass_mₑ": 0.51, "effective_density_of_conduction_states_at_300_K_per_cm3": 9.2e+18, "conduction_bottom_at": "Γ", "distance_to_the_next_conduction_band_eV": 2.14, "hole_mass_mₑ": 6.9, "hole_masses_by_direction_mₑ": {"in the ab plane": 5.8, "along c": 12}, "hole_density_of_states_mass_mₑ": 12, "effective_density_of_valence_states_at_300_K_per_cm3": 1.1e+21, "valence_top_at": "zone-boundary point k = (0.5, 0.5, 0)", "distance_to_the_next_valence_band_eV": 0.0}, "structure": {"cell": {"a": 10.334, "c": 7.422}, "sites": [["Cs", "3a", 0, 0, 0], ["Zn", "3a", 0, 0, 0.4988], ["P", "9b", 0.0948, 0.3364, 0.3418], ["O", "9b", 0.0019, 0.3156, 0.8561], ["O", "9b", 0.0883, 0.1897, 0.3381], ["O", "9b", 0.1906, 0.0986, 0.6587]], "relaxed_in": "r²SCAN", "starting_structure": "a guess, made by putting other elements into another crystal's structure, and relaxing or resizing it with learned potentials"}, "ground_state": {"method": "r²SCAN", "program": "dft", "energy_above_hull_meV_per_atom": 0, "magnetic_order": "none"}, "run_times": {"this_property": ["r²SCAN single point with band energies (14 atoms, 54 k-points, bands at 40 k-points): 28 s on 4 vCPUs (Intel Xeon).", "r²SCAN single point with band energies, 4 runs (14 atoms, 54 k-points): from 8 s to 26 s (both of those: bands at 320 k-points) on 16 vCPUs, summing to 62 s.", "BoltzTraP2, band interpolation and Boltzmann transport (14 atoms, 5 bands, 447 irreducible k-points): 3 s on 4 vCPUs (AMD EPYC).", "Together these used 19 vCPU-minutes."]}}